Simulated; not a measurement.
{"material": "I4/mcm SrS₂(112) on P-43m Cu₃TaTe₄(110)", "family": "junctions of semiconductors and insulators", "design": {"substrate": "Cu3TaTe4", "film": "SrS2", "fit": 1}, "method": "One abrupt interface between two stoichiometric slabs in vacuum, at 0 K, with the film strained to the substrate. Indices are on the axes of each space group's standard setting. Each crystal was relaxed beforehand in r²SCAN+rVV10 in VASP. The learned potential PET-MAD ranked its faces and endings, and with D3 chose the arrangement, and but for magnetic metals and some other magnets set the film's thinning and inner displacements and each slab's far face, which DFT holds as they are. r²SCAN+rVV10 in our DFT code (PAW, 480 eV, dipole correction) relaxed up to 6 Å on each side of the interface, and the same atoms of each slab alone, for up to three pairs of endings. The values are those of the pair with the highest work of separation less the cost of its two cuts, which is the potential's less what the bare slabs gain in DFT. Band edges are those of the unstrained bulk crystals in HSE06, plus any spin–orbit shift from r²SCAN in VASP, lined up by the atoms' potentials in each slab's middle, and followed to the interface along any field there.", "check_against_measurements": {"summary": "The valence offsets were compared with published measurements on 103 pairs, whatever face was measured, and the conduction offsets on 40, many of them derived from measured gaps. They were 0.91 and 0.93 eV off (root mean square). Half of the valence offsets were within 0.38 eV, but 19 missed by over 1 eV, and the worst by 3.9 eV. Sorted afterwards, those with a face that is said to be made neutral by a partly filled plane, or with a warning of a field, did no better than predicting no change, and those with a gap of over 6 eV were about 1.2 eV off. The work and the dipole are unchecked. About a fifth of the library was added after this comparison: most of its magnets, ordered alloys and semimetals, every crystal of over 24 atoms, and those with Pr, Nd or a noble gas.", "properties": {"valence offset": {"bar": "missed, with a mean error in a change of 0.92 eV, against a bar of 0.35 and 1.76 for predicting no change", "least_change_taken_as_resolved": "0.95 eV"}, "conduction offset": {"bar": "missed, with a mean error in a change of 0.70 eV, against a bar of 0.35 and 1.42 for predicting no change", "least_change_taken_as_resolved": "0.95 eV"}}}, "known_limit": "Our DFT code often warns that a k-mesh, which is shifted off Γ, lacks the crystal's symmetry. For 107 bulk crystals with that warning, the HSE06 gaps were within 0.1 eV of VASP's. Its effect on the slabs is untested.", "warnings": ["Nothing tests how far the two crystals would react in time, or whether this interface could be grown. Other faces, endings or oxygen contents can give very different values."], "caution": "Some of these results are doubtful; see the notes after them.", "substrate": {"formula": "Cu3TaTe4", "space_group": "P-43m", "lattice_lengths_A": [5.907, 5.907, 5.907], "face": "(110)", "cells_in_the_ending": 1, "outer_planes_before_relaxing": "CuTe, CuTaTe₂ at 2.2 Å (the cut goes through a plane of Cu₂Te₂, and leaves it partly filled, with CuTe)", "on_the_relaxed_bare_face": "each element's outermost atom lies at a depth of 0.0 Å for Te, 0.5 Å for Cu and 2.2 Å for Ta", "hse06_gap_eV": 1.63, "r2scan_rvv10_gap_without_spin_orbit_coupling_eV": 1.26, "spin_orbit_coupling_included": true, "bare_ionisation_energy_eV": 4.85, "bare_electron_affinity_eV": 3.21}, "film": {"formula": "SrS2", "space_group": "I4/mcm", "lattice_lengths_A": [6.103, 6.103, 7.635], "face": "(112)", "cells_in_the_ending": 1, "outer_planes_before_relaxing": "S, Sr₂S₂ at 0.7 Å, S at 1.4 Å, S at 2.9 Å", "on_the_relaxed_bare_face": "each element's outermost atom lies at a depth of 0.0 Å for S and 0.8 Å for Sr", "note": "The lattice lengths are the unstrained crystal's, and the bare levels the strained film's.", "hse06_gap_eV": 2.38, "r2scan_rvv10_gap_without_spin_orbit_coupling_eV": 1.68, "spin_orbit_coupling_included": true, "bare_ionisation_energy_eV": 4.29, "bare_electron_affinity_eV": 1.91}, "fit": "1 cell of SrS₂(112) on 1 of Cu₃TaTe₄(110), with [11-1] along [001], in 49.4 Å² and 90 atoms; the film is strained by +2.5% and −3.2% in the plane and −0.1% along its normal", "values": {"valence_offset_eV": -0.3, "conduction_offset_eV": 0.44, "work_of_separation_J_per_m2": 0.88, "shortest_distance_across_A": 2.33, "interface_dipole_eV": -0.86, "alignment": "straddling (type I), with the lower conduction edge in Cu₃TaTe₄ and the higher valence edge in Cu₃TaTe₄"}, "standard_errors": {}, "definitions": {"valence_offset_eV": "The film's valence edge less the substrate's.", "conduction_offset_eV": "The film's conduction edge less the substrate's.", "work_of_separation_J_per_m2": "The energy to part the interface into two relaxed slabs, with the film still strained.", "shortest_distance_across_A": "The shortest distance between an atom of the substrate and one of the film.", "interface_dipole_eV": "How far joining raises the film's levels against the substrate's, from where a common vacuum level puts them."}, "search": ["the learned potential PET-MAD, with D3's dispersion, relaxed 32 placings, and has a work of separation of 0.95 J/m² for this one", "Cu₃TaTe₄ ends, before relaxing and in one cell of its face, in CuTe, CuTaTe₂ at 2.2 Å (the cut goes through a plane of Cu₂Te₂, and leaves it partly filled, with CuTe)", "SrS₂ ends, before relaxing and in one cell of its face, in S, Sr₂S₂ at 0.7 Å, S at 1.4 Å, S at 2.9 Å"], "other_endings": [], "bonding": "shortest distance across 2.33 Å (S–Cu, the film's atom first); contacts within 1.17 times their covalent radii and 0.7 Å of both atoms' shortest: S–Cu 4.1 per nm² at 2.33–2.39 Å, Sr–Te 4.1 per nm² at 3.20–3.31 Å", "structure": {"cell_A": [[5.907, 0.0, 0.0], [0.0, 8.354, 0.0], [0.0, 0.0, 60.48]], "symbols": "Te Cu Cu Ta Te Te Te Cu Cu Te Cu Ta Te Te Te Cu Cu Te Cu Ta Te Te Te Cu Cu Te Cu Ta Te Te Te Cu Cu Te Cu Ta Te Te Te Cu Cu Te Cu Ta Te Te Cu Te S Sr Sr S S S S Sr Sr S S S S Sr Sr S S S S Sr Sr S S S S Sr Sr S S S S Sr Sr S S S S Sr Sr S S S", "substrate_atoms": 48, "positions_from_the_learned_potential_A": [[4.51, 0.06, 7.6], [3.14, 2.04, 8.14], [0.01, 8.35, 9.79], [2.96, 8.34, 9.8], [1.38, 2.21, 9.88], [1.46, 6.2, 9.74], [4.48, 4.18, 11.82], [2.92, 6.25, 11.87], [2.98, 2.08, 11.91], [4.49, 8.33, 11.97], [0.0, 4.18, 13.98], [2.95, 4.18, 13.98], [1.42, 6.34, 13.98], [1.42, 2.01, 13.98], [4.48, 0.0, 16.0], [2.95, 2.09, 16.07], [2.95, 6.27, 16.07], [4.48, 4.18, 16.14], [0.0, 0.0, 18.16], [2.95, 0.0, 18.16], [1.42, 2.16, 18.16], [1.42, 6.19, 18.16], [4.48, 4.18, 20.17], [2.95, 6.27, 20.25], [2.95, 2.09, 20.25], [4.48, 0.0, 20.32], [0.0, 4.18, 22.34], [2.95, 4.18, 22.34], [1.42, 6.34, 22.34], [1.42, 2.01, 22.34], [4.48, 0.0, 24.35], [2.95, 2.09, 24.42], [2.95, 6.27, 24.42], [4.48, 4.18, 24.5], [0.0, 0.0, 26.51], [2.95, 0.0, 26.51], [1.42, 2.16, 26.51], [1.42, 6.19, 26.51], [4.47, 4.2, 28.42], [2.93, 6.29, 28.63], [2.96, 2.09, 28.58], [4.49, 0.0, 28.68], [0.1, 4.15, 30.48], [2.99, 4.16, 30.62], [1.48, 6.33, 30.81], [1.52, 2.0, 30.71], [2.69, 5.79, 33.05], [4.65, 4.05, 32.65], [5.02, 7.96, 52.88], [3.05, 5.9, 52.06], [3.05, 1.67, 52.06], [0.05, 4.84, 52.16], [0.06, 2.73, 52.15], [0.74, 7.97, 51.54], [2.55, 3.78, 49.98], [0.36, 1.7, 49.31], [0.37, 5.87, 49.31], [3.3, 0.66, 49.29], [3.31, 6.91, 49.29], [4.15, 3.79, 48.59], [5.81, 7.96, 47.12], [3.66, 5.87, 46.44], [3.66, 1.69, 46.44], [0.7, 4.84, 46.44], [0.71, 2.73, 46.44], [1.5, 7.96, 45.76], [3.22, 3.78, 44.26], [1.06, 1.7, 43.58], [1.07, 5.87, 43.58], [4.01, 0.66, 43.58], [4.02, 6.91, 43.58], [4.82, 3.79, 42.9], [0.62, 7.96, 41.41], [4.38, 5.87, 40.72], [4.38, 1.69, 40.73], [1.42, 4.84, 40.73], [1.43, 2.73, 40.72], [2.23, 7.96, 40.04], [3.88, 3.8, 38.58], [1.77, 1.71, 37.85], [1.76, 5.88, 37.88], [4.77, 0.67, 37.82], [4.72, 6.92, 37.91], [5.47, 3.75, 37.18], [1.43, 7.98, 35.55], [5.09, 5.96, 35.18], [4.96, 1.7, 34.98], [2.04, 4.83, 35.05], [1.99, 2.73, 35.05], [2.98, 7.86, 34.1]], "relaxed_positions_A": [[4.51, 0.06, 7.6], [3.14, 2.04, 8.14], [0.01, 8.35, 9.79], [2.96, 8.34, 9.8], [1.38, 2.21, 9.88], [1.46, 6.2, 9.74], [4.48, 4.18, 11.82], [2.92, 6.25, 11.87], [2.98, 2.08, 11.91], [4.49, 8.33, 11.97], [0.0, 4.18, 13.98], [2.95, 4.18, 13.98], [1.42, 6.34, 13.98], [1.42, 2.01, 13.98], [4.48, 0.0, 16.0], [2.95, 2.09, 16.07], [2.95, 6.27, 16.07], [4.48, 4.18, 16.14], [0.0, 0.0, 18.16], [2.95, 0.0, 18.16], [1.42, 2.16, 18.16], [1.42, 6.19, 18.16], [4.48, 4.18, 20.17], [2.95, 6.27, 20.25], [2.95, 2.09, 20.25], [4.48, 0.0, 20.32], [0.0, 4.18, 22.34], [2.95, 4.18, 22.34], [1.42, 6.34, 22.34], [1.42, 2.01, 22.34], [4.48, 0.0, 24.35], [2.95, 2.09, 24.42], [2.95, 6.27, 24.42], [4.48, 4.18, 24.5], [0.0, 0.0, 26.51], [2.95, 0.0, 26.51], [1.42, 2.16, 26.51], [1.42, 6.19, 26.51], [4.47, 4.19, 28.42], [2.97, 6.28, 28.61], [2.97, 2.09, 28.58], [4.5, 0.01, 28.68], [0.09, 4.16, 30.49], [2.98, 4.15, 30.62], [1.47, 6.33, 30.76], [1.5, 2.01, 30.7], [2.68, 5.83, 33.01], [4.63, 4.05, 32.65], [5.02, 7.96, 52.89], [3.05, 5.9, 52.07], [3.05, 1.67, 52.07], [0.05, 4.84, 52.17], [0.06, 2.73, 52.17], [0.74, 7.96, 51.56], [2.55, 3.78, 49.99], [0.36, 1.7, 49.32], [0.36, 5.87, 49.32], [3.3, 0.65, 49.3], [3.31, 6.91, 49.3], [4.14, 3.78, 48.6], [5.81, 7.96, 47.14], [3.65, 5.87, 46.45], [3.66, 1.69, 46.45], [0.7, 4.84, 46.45], [0.71, 2.73, 46.45], [1.5, 7.96, 45.77], [3.22, 3.78, 44.28], [1.06, 1.69, 43.59], [1.06, 5.87, 43.6], [4.01, 0.66, 43.6], [4.02, 6.9, 43.59], [4.82, 3.78, 42.91], [0.62, 7.96, 41.42], [4.37, 5.87, 40.73], [4.38, 1.69, 40.74], [1.42, 4.84, 40.74], [1.43, 2.73, 40.73], [2.22, 7.96, 40.05], [3.88, 3.8, 38.6], [1.77, 1.7, 37.85], [1.76, 5.88, 37.88], [4.77, 0.67, 37.83], [4.72, 6.92, 37.94], [5.47, 3.75, 37.2], [1.43, 7.98, 35.57], [5.06, 5.95, 35.2], [4.95, 1.7, 34.97], [2.01, 4.83, 35.08], [1.98, 2.72, 35.07], [3.0, 7.86, 34.11]], "largest_force_eV_per_A": 0.032}, "notes_on_the_results": {"warnings": ["Cu₃TaTe₄'s bare levels, and so the dipole, are those of its partly filled plane, and may be far from a real surface's. So may the line-up, where the crystals hardly bond."]}, "run_times": ["structure search with the learned potential PET-MAD and D3 (90 atoms): 214 s on 16 vCPUs (AMD EPYC).", "r²SCAN+rVV10 potentials and edges of a bulk crystal in our DFT code, 2 runs (6 to 8 atoms): 5 to 8 s each on 16 vCPUs (AMD EPYC).", "HSE06 band edges of a bulk crystal in our DFT code, 2 runs (6 to 8 atoms): 10 to 18 s each on 16 vCPUs (AMD EPYC).", "r²SCAN+rVV10 relaxation of a slab in our DFT code, 3 runs (42 to 90 atoms): 64 to 181 s each on 16 vCPUs (AMD EPYC).", "r²SCAN+rVV10 single point of a slab in our DFT code, 3 runs (42 to 90 atoms): 27 to 162 s each on 16 vCPUs (AMD EPYC)."]}